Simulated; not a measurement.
{"series": "Diffusion of Co along the Σ5 (001) twist boundary of metals", "what_changes": "the host", "about": "These values are gathered from the members' own records, and the series may have further members that aren't given here. A pair of members is compared in the methods that have both. The methods disagree on it if two put it in opposite orders, each by more than any stated margin, and it's otherwise too close to tell if one is within that margin. Signs are counted likewise. A percentage is null where the mean size is within the margin. Agreement between methods doesn't show that they're right.", "quantities": [{"quantity": "activation energy in the easiest direction, in eV", "methods_and_checks": ["r²SCAN forms and saddles in the DFT code, from a learned potential's search, with the other methods as single points on those structures, scaled to their own lattices. They're at 0 K, with one defect in a small periodic cell. Each activation energy counts from the lowest state in its own cell, so a boundary that binds the mover can have a higher one than the crystal and still carry more. H, B, C, N and O were made to travel only as interstitials. This sort missed its lab check, of activation energies in metals. Differences between guests in one metal were off by 0.41 eV, or 148% of their measured size. Differences between metals' self-diffusion were off by 0.50 eV, or 54% of their measured size. Most guests' measurements are of the triple product, which includes segregation, and were compared with the route's top over the guest in the perfect crystal. The median of three of our higher-energy boundaries stood for a polycrystal. Each was taken in its easiest direction, though a real polycrystal needs the harder ones too."], "members": [{"member": "Cu (fcc)", "r²SCAN": 0.94, "PBEsol": 1.01, "RPBE": 0.8}, {"member": "Rh (fcc)", "r²SCAN": 1.8, "PBEsol": 2.0, "RPBE": 1.68}, {"member": "Ir (fcc)", "r²SCAN": 2.45, "PBEsol": 2.58, "RPBE": 2.25}], "agreement": {"margin": 0.05, "PBEsol against r²SCAN": {"on_each_member's_sign": {"agree": 3, "disagree": 0}, "on_each_pair's_order": {"agree": 3, "disagree": 0}, "mean_difference": 0.133, "mean_absolute_difference_as_percent_of_the_mean_size": 7.7, "mean_absolute_difference_in_changes_between_members_as_percent_of_their_mean_size": 8.6}, "RPBE against r²SCAN": {"on_each_member's_sign": {"agree": 3, "disagree": 0}, "on_each_pair's_order": {"agree": 3, "disagree": 0}, "mean_difference": -0.153, "mean_absolute_difference_as_percent_of_the_mean_size": 8.9, "mean_absolute_difference_in_changes_between_members_as_percent_of_their_mean_size": 5.3}}}, {"quantity": "segregation energy of the lowest state, in eV (negative where it's bound)", "methods_and_checks": ["r²SCAN forms and saddles in the DFT code, from a learned potential's search, with the other methods as single points on those structures, scaled to their own lattices. They're at 0 K, with one defect in a small periodic cell. Each activation energy counts from the lowest state in its own cell, so a boundary that binds the mover can have a higher one than the crystal and still carry more. H, B, C, N and O were made to travel only as interstitials. This sort missed its lab check, of activation energies in metals. Differences between guests in one metal were off by 0.41 eV, or 148% of their measured size. Differences between metals' self-diffusion were off by 0.50 eV, or 54% of their measured size. Most guests' measurements are of the triple product, which includes segregation, and were compared with the route's top over the guest in the perfect crystal. The median of three of our higher-energy boundaries stood for a polycrystal. Each was taken in its easiest direction, though a real polycrystal needs the harder ones too."], "members": [{"member": "Cu (fcc)", "r²SCAN": -0.06, "PBEsol": 0.01, "RPBE": 0.0}, {"member": "Rh (fcc)", "r²SCAN": -0.14, "PBEsol": -0.14, "RPBE": -0.11}, {"member": "Ir (fcc)", "r²SCAN": -0.15, "PBEsol": -0.22, "RPBE": -0.18}], "agreement": {"margin": 0.05, "PBEsol against r²SCAN": {"on_each_member's_sign": {"agree": 2, "disagree": 0, "too_close_to_tell": 1}, "on_each_pair's_order": {"agree": 2, "disagree": 0, "too_close_to_tell": 1}, "mean_difference": 0.0, "mean_absolute_difference_as_percent_of_the_mean_size": 40.0, "mean_absolute_difference_in_changes_between_members_as_percent_of_their_mean_size": 155.6}, "RPBE against r²SCAN": {"on_each_member's_sign": {"agree": 2, "disagree": 0, "too_close_to_tell": 1}, "on_each_pair's_order": {"agree": 2, "disagree": 0, "too_close_to_tell": 1}, "mean_difference": 0.02, "mean_absolute_difference_as_percent_of_the_mean_size": 34.3, "mean_absolute_difference_in_changes_between_members_as_percent_of_their_mean_size": 100.0}}}, {"quantity": "activation energy in the easiest direction less the perfect crystal's, in eV", "methods_and_checks": ["r²SCAN forms and saddles in the DFT code, from a learned potential's search, with the other methods as single points on those structures, scaled to their own lattices. They're at 0 K, with one defect in a small periodic cell. Each activation energy counts from the lowest state in its own cell, so a boundary that binds the mover can have a higher one than the crystal and still carry more. H, B, C, N and O were made to travel only as interstitials. This sort missed its lab check, of activation energies in metals. Differences between guests in one metal were off by 0.41 eV, or 148% of their measured size. Differences between metals' self-diffusion were off by 0.50 eV, or 54% of their measured size. Most guests' measurements are of the triple product, which includes segregation, and were compared with the route's top over the guest in the perfect crystal. The median of three of our higher-energy boundaries stood for a polycrystal. Each was taken in its easiest direction, though a real polycrystal needs the harder ones too."], "members": [{"member": "Cu (fcc)", "r²SCAN": -1.04, "PBEsol": -1.35, "RPBE": -1.05}, {"member": "Rh (fcc)", "r²SCAN": -1.64, "PBEsol": -1.78, "RPBE": -1.53}, {"member": "Ir (fcc)", "r²SCAN": -1.62, "PBEsol": -1.78, "RPBE": -1.57}], "agreement": {"margin": 0.05, "PBEsol against r²SCAN": {"on_each_member's_sign": {"agree": 3, "disagree": 0}, "on_each_pair's_order": {"agree": 2, "disagree": 0, "too_close_to_tell": 1}, "mean_difference": -0.203, "mean_absolute_difference_as_percent_of_the_mean_size": 14.2, "mean_absolute_difference_in_changes_between_members_as_percent_of_their_mean_size": 28.3}, "RPBE against r²SCAN": {"on_each_member's_sign": {"agree": 3, "disagree": 0}, "on_each_pair's_order": {"agree": 2, "disagree": 0, "too_close_to_tell": 1}, "mean_difference": 0.05, "mean_absolute_difference_as_percent_of_the_mean_size": 4.0, "mean_absolute_difference_in_changes_between_members_as_percent_of_their_mean_size": 20.0}}}, {"quantity": "activation energy of that mover's dilute flux in the easiest direction less the perfect crystal's, in eV (with the segregation energy counted)", "methods_and_checks": ["r²SCAN forms and saddles in the DFT code, from a learned potential's search, with the other methods as single points on those structures, scaled to their own lattices. They're at 0 K, with one defect in a small periodic cell. Each activation energy counts from the lowest state in its own cell, so a boundary that binds the mover can have a higher one than the crystal and still carry more. H, B, C, N and O were made to travel only as interstitials. This sort missed its lab check, of activation energies in metals. Differences between guests in one metal were off by 0.41 eV, or 148% of their measured size. Differences between metals' self-diffusion were off by 0.50 eV, or 54% of their measured size. Most guests' measurements are of the triple product, which includes segregation, and were compared with the route's top over the guest in the perfect crystal. The median of three of our higher-energy boundaries stood for a polycrystal. Each was taken in its easiest direction, though a real polycrystal needs the harder ones too."], "members": [{"member": "Cu (fcc)", "r²SCAN": -1.1, "PBEsol": -1.34, "RPBE": -1.05}, {"member": "Rh (fcc)", "r²SCAN": -1.78, "PBEsol": -1.92, "RPBE": -1.64}, {"member": "Ir (fcc)", "r²SCAN": -1.77, "PBEsol": -2.0, "RPBE": -1.74}], "agreement": {"margin": 0.05, "PBEsol against r²SCAN": {"on_each_member's_sign": {"agree": 3, "disagree": 0}, "on_each_pair's_order": {"agree": 2, "disagree": 0, "too_close_to_tell": 1}, "mean_difference": -0.203, "mean_absolute_difference_as_percent_of_the_mean_size": 13.1, "mean_absolute_difference_in_changes_between_members_as_percent_of_their_mean_size": 14.7}, "RPBE against r²SCAN": {"on_each_member's_sign": {"agree": 3, "disagree": 0}, "on_each_pair's_order": {"agree": 2, "disagree": 0, "too_close_to_tell": 1}, "mean_difference": 0.0733, "mean_absolute_difference_as_percent_of_the_mean_size": 4.7, "mean_absolute_difference_in_changes_between_members_as_percent_of_their_mean_size": 16.2}}}]}